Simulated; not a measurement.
{"series": "Tensile strength of grain boundaries of Cu (fcc) with Te", "what_changes": "the boundary, and with it the coverage", "about": "These values are gathered from the members' own records, and the series may have further members that aren't given here. A pair of members is compared in the methods that have both. The methods disagree on it if two put it in opposite orders, each by more than any stated margin, and it's otherwise too close to tell if one is within that margin. Signs are counted likewise. A percentage is null where the mean size is within the margin. Agreement between methods doesn't show that they're right.", "quantities": [{"quantity": "the ideal tensile strength, in GPa", "methods_and_checks": ["Plane-wave PAW DFT in VASP 6.6.1 (our patched build, which its runs name), at 0 K, without vibrations or spin–orbit coupling. A periodic bicrystal is stretched along its boundaries' normal, with its width held at the bulk's and no shear strain, and its atoms are relaxed at each step. The strength is the highest normal stress on that path. r²SCAN, PBEsol and RPBE each have a path of their own, on their own lattice and with their own random shaking. The cell is too small for a crack or a dislocation to start locally, so this is an ideal strength, far above a real one. In our tests, other shaking and a finer k-mesh changed 15 strengths of six boundaries by a median 2%, but one by over 10% (Cu with Bi), and moved Cu's stresses before the peak by up to 9% of its strength, and Al's by about 5%. Merely rerunning an Ir boundary that rearranges changed its strength by up to 12%. Doubling the cell's narrow side lowered the strength of Mo's Σ5 (310) by 11%, and made the Σ3 (111) of Mo and W give way sooner too, but didn't change that of NiAl's Σ5 (310). A second code, our DFT code, with the unstretched cell's height and shear relaxed, gave seven r²SCAN strengths from 5% lower to 0.5% higher. This sort passed its lab check, of the sign of a guest's effect in metals, but with no margin. By the median of two or three boundaries, r²SCAN had the right sign for 36 of 37 pairs of guest and metal that mechanical tests find embrittled, and for 4 of 6 that they find strengthened. Three of those six changes are within 2% of zero, and it wrongly has Th weaken Ir by about 30%. Two more pairs had too few values. Most of the measurements are loose, and the strengths' sizes are unchecked."], "members": [{"member": "Σ5 (210)[001] symmetric tilt boundary, at 7.0 atoms per nm²", "note": "In r²SCAN, the boundary with Te had parted by its highest stress, with no bond left between the grains' own atoms, so that stress is what the guest's own bonds bear across the gap, and not what the intact boundary bore.", "r²SCAN": 9.4, "PBEsol": 12.0, "RPBE": 7.6}, {"member": "Σ5 (310)[001] symmetric tilt boundary, at 4.9 atoms per nm²", "r²SCAN": 10.2, "PBEsol": 12.4, "RPBE": 9.1}, {"member": "Σ9 (221)[1-10] symmetric tilt boundary, at 2.6 atoms per nm²", "note": "In r²SCAN, the boundary with Te has a step that didn't converge, so its highest stress is less sure. In r²SCAN, the boundary with Te gave way in part before its highest stress, so that is a rearranged structure's, and may depend much on the steps and the shaking.", "r²SCAN": 10.4, "PBEsol": 11.3, "RPBE": 7.7}], "agreement": {"margin": 0.6, "all methods": {"on_each_member's_sign": {"agree": 3, "disagree": 0}, "on_each_pair's_order": {"agree": 0, "disagree": 1, "too_close_to_tell": 2}}, "PBEsol against r²SCAN": {"on_each_member's_sign": {"agree": 3, "disagree": 0}, "on_each_pair's_order": {"agree": 0, "disagree": 1, "too_close_to_tell": 2}, "mean_difference": 1.9, "mean_absolute_difference_as_percent_of_the_mean_size": 19.0, "mean_absolute_difference_in_changes_between_members_as_percent_of_their_mean_size": 170.0}, "RPBE against r²SCAN": {"on_each_member's_sign": {"agree": 3, "disagree": 0}, "on_each_pair's_order": {"agree": 1, "disagree": 0, "too_close_to_tell": 2}, "mean_difference": -1.87, "mean_absolute_difference_as_percent_of_the_mean_size": 18.7, "mean_absolute_difference_in_changes_between_members_as_percent_of_their_mean_size": 160.0}}}, {"quantity": "its change from that of the clean boundary, in per cent", "methods_and_checks": ["Plane-wave PAW DFT in VASP 6.6.1 (our patched build, which its runs name), at 0 K, without vibrations or spin–orbit coupling. A periodic bicrystal is stretched along its boundaries' normal, with its width held at the bulk's and no shear strain, and its atoms are relaxed at each step. The strength is the highest normal stress on that path. r²SCAN, PBEsol and RPBE each have a path of their own, on their own lattice and with their own random shaking. The cell is too small for a crack or a dislocation to start locally, so this is an ideal strength, far above a real one. In our tests, other shaking and a finer k-mesh changed 15 strengths of six boundaries by a median 2%, but one by over 10% (Cu with Bi), and moved Cu's stresses before the peak by up to 9% of its strength, and Al's by about 5%. Merely rerunning an Ir boundary that rearranges changed its strength by up to 12%. Doubling the cell's narrow side lowered the strength of Mo's Σ5 (310) by 11%, and made the Σ3 (111) of Mo and W give way sooner too, but didn't change that of NiAl's Σ5 (310). A second code, our DFT code, with the unstretched cell's height and shear relaxed, gave seven r²SCAN strengths from 5% lower to 0.5% higher. This sort passed its lab check, of the sign of a guest's effect in metals, but with no margin. By the median of two or three boundaries, r²SCAN had the right sign for 36 of 37 pairs of guest and metal that mechanical tests find embrittled, and for 4 of 6 that they find strengthened. Three of those six changes are within 2% of zero, and it wrongly has Th weaken Ir by about 30%. Two more pairs had too few values. Most of the measurements are loose, and the strengths' sizes are unchecked."], "members": [{"member": "Σ5 (210)[001] symmetric tilt boundary, at 7.0 atoms per nm²", "note": "In r²SCAN, the boundary with Te had parted by its highest stress, with no bond left between the grains' own atoms, so that stress is what the guest's own bonds bear across the gap, and not what the intact boundary bore.", "r²SCAN": -51.1, "PBEsol": -43.8, "RPBE": -48.5}, {"member": "Σ5 (310)[001] symmetric tilt boundary, at 4.9 atoms per nm²", "r²SCAN": -41.7, "PBEsol": -33.0, "RPBE": -28.5}, {"member": "Σ9 (221)[1-10] symmetric tilt boundary, at 2.6 atoms per nm²", "note": "In r²SCAN, the boundary with Te has a step that didn't converge, so its highest stress is less sure. In r²SCAN, the boundary with Te gave way in part before its highest stress, so that is a rearranged structure's, and may depend much on the steps and the shaking.", "r²SCAN": -32.1, "PBEsol": -31.9, "RPBE": -35.3}], "agreement": {"margin": 10.0, "all methods": {"on_each_member's_sign": {"agree": 3, "disagree": 0}, "on_each_pair's_order": {"agree": 1, "disagree": 0, "too_close_to_tell": 2}}, "PBEsol against r²SCAN": {"on_each_member's_sign": {"agree": 3, "disagree": 0}, "on_each_pair's_order": {"agree": 1, "disagree": 0, "too_close_to_tell": 2}, "mean_difference": 5.4, "mean_absolute_difference_as_percent_of_the_mean_size": 13.0, "mean_absolute_difference_in_changes_between_members_as_percent_of_their_mean_size": 44.7}, "RPBE against r²SCAN": {"on_each_member's_sign": {"agree": 3, "disagree": 0}, "on_each_pair's_order": {"agree": 1, "disagree": 0, "too_close_to_tell": 2}, "mean_difference": 4.2, "mean_absolute_difference_as_percent_of_the_mean_size": 15.2, "mean_absolute_difference_in_changes_between_members_as_percent_of_their_mean_size": 86.3}}}]}